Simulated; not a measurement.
{"formula": "MnSbO2At", "space_group": "P2_1/m", "property": "effective masses", "method": {"name": "r²SCAN+rVV10 without spin–orbit coupling or phonons, as the bare bands' conductivity masses, averaged over each edge's carriers at 300 K", "program": "The DFT code and BoltzTraP2 26.3.1", "known_error": "We have no test on magnets, whose masses depend strongly on the functional."}, "notes": ["The layers lie in the ab plane.", "A carrier's mass is the harmonic mean over directions.", "The distance to the next band is the least at one k-point, among the states within 0.1 eV of the edge.", "The masses are averaged over magnetic domains.", "Spin–orbit coupling on its heavy atoms can change the masses markedly.", "The moments are held in their order, which a real crystal may have lost at 300 K. Another order, even of nearly the same energy, can halve or double a heavy mass.", "Values are capped at 50 mₑ. A heavier mass is only rough, and the interpolation's noise can make it far too light.", "The remaining notes are on the crystal's structure and ground state.", "Nearly all the compounds of At from which the hull is built are copies of like elements' compounds, so a missing competing phase is likelier than usual.", "Spin–orbit coupling, left out unless a result names it, is strong in At. In our r²SCAN tests it raised four astatides' formation energies by 0.2 eV per At atom, lowered KAtF₄'s by as much, and narrowed the astatides' gaps by up to 0.9 eV.", "Without a U, the gap in r²SCAN+rVV10 of a compound with moments on an open d shell can be several times too narrow.", "With spin–orbit coupling a gap in r²SCAN+rVV10 is usually too narrow, so it needn't be nearer the real one than the gap without.", "r²SCAN+rVV10 can choose the wrong magnetic order, or give one to a crystal that really has none."], "caution": "The crystal's structure or ground state is in some doubt; see the notes after the results.", "structure": {"cell": {"a": 7.191, "b": 4.099, "c": 7.353, "beta": 92.3}, "sites": [["Mn", "2e", 0.132, 0.25, 0.0885], ["Sb", "2e", 0.6183, 0.25, 0.1595], ["O", "2e", 0.4021, 0.25, 0.9558], ["O", "2e", 0.8502, 0.25, 0.0096], ["At", "2e", 0.236, 0.25, 0.4513]], "relaxed_in": "r²SCAN+rVV10", "starting_structure": "a guess, made by putting other elements into another crystal's structure, with its cell estimated from like compounds, by learned potentials and a fit to DFT's volumes"}, "values": {"electron_mass_mₑ": 0.83, "electron_masses_by_direction_mₑ": {"at 18° from c": 0.42, "at 18° from the normal to the bc plane": 1.0, "along b": 4.1}, "electron_mass_within_layers_mₑ": 1.4, "electron_density_of_states_mass_mₑ": 1.3, "effective_density_of_conduction_states_at_300_K_per_cm3": 3.6e+19, "distance_to_the_next_conduction_band_of_its_spin_eV": 0.17, "hole_mass_mₑ": 0.77, "hole_masses_by_direction_mₑ": {"along b": 0.31, "along a": 1.5, "normal to the ab plane": "over 50"}, "hole_mass_within_layers_mₑ": 0.51, "hole_density_of_states_mass_mₑ": 2.1, "effective_density_of_valence_states_at_300_K_per_cm3": 7.7e+19, "distance_to_the_next_valence_band_of_its_spin_eV": 0.19}, "ground_state": {"method": "r²SCAN+rVV10", "program": "dft", "energy_above_hull_meV_per_atom": 97, "magnetic_order": "antiferromagnetic"}, "notes_on_the_results": {"notes": ["Holes: 0.31 mₑ along b, 1.52 along a and 190 normal to the ab plane, with a harmonic mean of 0.77. Within the layers the mass runs from 0.31 mₑ along b to 1.52 along a, with a harmonic mean of 0.51. Their density-of-states mass, with all bands and valleys, is 2.11 mₑ. At the edge's own wavevector, the next band of its spin lies 0.33 eV lower. Among the states within 0.1 eV of the edge, that vertical distance falls to about 0.19 eV.", "The magnetic cell is twice as large as the crystal's primitive cell. That folds the bands, so the next band can be the same one, brought from another wavevector.", "The remaining notes are on the crystal's structure and ground state.", "In its magnetic order, a distortion strains the crystal by up to 0.4% and shifts atoms by up to 0.03 Å, which is averaged out in the structure that is given.", "The ground state's band edges weren't searched for again with spin–orbit coupling, so its gap with that may be too wide."]}, "run_times": {"this_property": ["r²SCAN+rVV10 single point with band energies, 5 runs (20 atoms, 120 k-points, spin-polarised): from 1.7 min (bands at 71 k-points) to 8.1 min (bands at 320 k-points) on 16 vCPUs, summing to 22 min.", "BoltzTraP2, band interpolation and Boltzmann transport (20 atoms, 10 bands, 600 irreducible k-points): 8 s on 4 vCPUs (AMD EPYC).", "Together these used 5.8 vCPU-hours."]}}